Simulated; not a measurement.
{"series": "Local modes of C_Si–O_i(0) across hosts", "what_changes": "the host", "about": "These values are gathered from the members' own records, and the series may have further members that aren't given here. A pair of members is compared in the methods that have both. The methods disagree on it if two put it in opposite orders, each by more than any stated margin, and it's otherwise too close to tell if one is within that margin. Signs are counted likewise. A percentage is null where the mean size is within the margin. Agreement between methods doesn't show that they're right.", "quantities": [{"quantity": "the harmonic wavenumber of the highest local vibrational mode of the defect's light atoms and their neighbours, in cm⁻¹", "methods_and_checks": ["Plane-wave PAW DFT in VASP, by finite displacements, in cells of 64 to 224 sites. Each method relaxes the defect itself, on one fixed lattice. A mode counts as local only outside the host's phonon bands, so a defect with none may still vibrate faster than one whose mode lies in a gap between them. Another method's value is for the mode that is highest in r²SCAN, though it may not be that method's own highest. It's r²SCAN's value times their ratio, which may be from a smaller cell or fewer k-points. A small v is a vacancy. For modes of heavier atoms, r²SCAN passed a check against 45 measured lines in semiconductors, with none in an oxide. It found no mode for one. Its harmonic values of the rest were 2.0% off on average and 9% at worst, and its changes between defects in one host were 8% off, with the right sign in 269 of the 270 that were over 3%. HSE06 was about 2% off, and PBEsol and RPBE 3 to 4% too low."], "members": [{"member": "4H-SiC", "note": "In r²SCAN it lies 28% above the host's phonon bands. The light atom with the largest share is O (59%), which is nearest to C at 1.41 Å and Si at 1.61 Å.", "r²SCAN": 1228.0, "HSE06": 1273.0, "PBEsol": 1213.0, "RPBE": 1200.0}, {"member": "silicon", "note": "In r²SCAN it lies 116% above the host's phonon bands. The light atom with the largest share is O (80%), which is nearest to Si at 1.61 Å and Si at 1.63 Å.", "r²SCAN": 1121.0, "HSE06": 1133.0, "PBEsol": 1079.0, "RPBE": 1078.0}, {"member": "α-quartz SiO₂", "note": "In r²SCAN it lies in the gap between the host's phonon bands, from 861 to 1062 cm⁻¹. The light atom with the largest share is C (55%), which is nearest to O at 1.38 Å and O at 1.38 Å.", "r²SCAN": 1035.0, "HSE06": 1088.0, "PBEsol": 1020.0, "RPBE": 988.0}], "agreement": {"margin": 10.0, "all methods": {"on_each_member's_sign": {"agree": 3, "disagree": 0}, "on_each_pair's_order": {"agree": 3, "disagree": 0}}, "HSE06 against r²SCAN": {"on_each_member's_sign": {"agree": 3, "disagree": 0}, "on_each_pair's_order": {"agree": 3, "disagree": 0}, "mean_difference": 36.7, "mean_absolute_difference_as_percent_of_the_mean_size": 3.3, "mean_absolute_difference_in_changes_between_members_as_percent_of_their_mean_size": 21.2}, "PBEsol against r²SCAN": {"on_each_member's_sign": {"agree": 3, "disagree": 0}, "on_each_pair's_order": {"agree": 3, "disagree": 0}, "mean_difference": -24.0, "mean_absolute_difference_as_percent_of_the_mean_size": 2.1, "mean_absolute_difference_in_changes_between_members_as_percent_of_their_mean_size": 14.0}, "RPBE against r²SCAN": {"on_each_member's_sign": {"agree": 3, "disagree": 0}, "on_each_pair's_order": {"agree": 3, "disagree": 0}, "mean_difference": -39.3, "mean_absolute_difference_as_percent_of_the_mean_size": 3.5, "mean_absolute_difference_in_changes_between_members_as_percent_of_their_mean_size": 9.8}}}]}